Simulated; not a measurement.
{"title": "Diffusion of Ar through IrSi, as an interstitial", "series": ["Ar in silicides, between the sites", "Light impurities in IrSi, between the sites"], "method": "Plane-wave PAW DFT in VASP 6.6.1, in a neutral periodic cell of the ideal crystal, of fixed size, with no spin–orbit coupling. The supercells have no spin, though PBEsol tested the guest's main structures for a moment. The learned potentials PET-OMat-S 1.0 and PET-MAD-S 1.6 proposed structures and shaped the optimiser's steps, and give none of the values. r²SCAN relaxed them with quicker settings: a coarse 2×2×2 k-mesh, a smearing of 0.2 eV, a cutoff of 400 eV, and softer PAW datasets, some with fewer semicore shells. Those also gave the guest's force constants, by central differences with the host held still. Its final energies are single points at 500 eV, with the recommended or harder datasets, on a 5×5×5 mesh in the coarse mesh's density (Harris's energy), extrapolated from a smearing of 0.1 eV to none. For those each structure was given any symmetry that it had within 0.1 Å, and stretched to those datasets' lattice, which was relaxed at 800 eV. r²SCAN+rVV10, PBEsol and RPBE gave single points at those structures on the coarse mesh, stretched to each one's own lattice (for r²SCAN+rVV10 only to first order, by the pressure), and take r²SCAN's correction for the mesh and its force constants. Each relaxed its own gases and elements.", "search": "Between them the potentials found 48 forms and tried 186 paths. r²SCAN's runs on those that could matter numbered 95 for single points, 2 for relaxations and 5 for searches for saddles. Each new saddle that converged was followed down to its ends. Twenty random cases were searched again, harder and from another seed but with the same potentials. They gave no path that was over 0.02 eV (1%) lower. The guest may push out a host atom that stays near, but the crystal has no other defect. In a real film, grain boundaries are often much faster than the lattice.", "definitions": "A migration barrier is the highest saddle of the lowest path found on which the guest can travel without end in those directions, over its lowest form. Directions are on the conventional cell's three axes. The diffusivity is a lone interstitial's, from harmonic transition-state theory for each hop found, summed over the crystal's network of them. It counts only the guest's own vibrations, and leaves out the host's, tunnelling, recrossing, expansion, melting and changes of phase. The theory fails where a barrier is under a few kT, and an error of 0.1 eV is 0.75 decades at 400 °C. The activation energy and D₀ are those of the tangent to ln D against 1/kT. The permeability is the interstitials' steady flux times a film's thickness, with 1 bar of each named gas on one side and no guest on the other. It assumes a dilute solution, surfaces in equilibrium with the gases, and that no compound of the guest forms, so under a reactive gas it's only a coefficient, to be scaled down to the guest's real activity. A relaxation volume is the defect's swelling of the crystal at a fixed shape: the rise in the cell's pressure times its volume, over the bulk modulus for an even scaling of the perfect crystal. A free crystal's can differ much where the crystal is anisotropic or its atoms shift under pressure, and a small one even in sign. The strain energy is roughly what the even swelling would release, and hasn't been taken off.", "known_errors": "We found no sound measurement for this sort of guest and host, so these values are unchecked. In tests, a still finer mesh moved barriers by up to 0.04 eV (3%) in eight cases, harder datasets at 600 eV by up to 0.01 eV (1%) in six, and a self-consistent density by as much in five. The fine mesh's own correction can be 0.2 eV (about 10%), so the path that the coarse one chose may not be quite the lowest. The cell's size wasn't tested. Relaxation volumes come from the coarse mesh, and were up to 12% off for five interstitials, and probably about 20% for copper's vacancy, though one doubtful test gave 50%. A hop that seemed to lie well under the highest had only one single point, which can miss its top.", "doubts": ["Some of these results are doubtful; see the notes after them."], "host": {"name": "IrSi", "structure": "MnP type", "space_group": "Pnma (62)", "r²SCAN lattice constants, Å": [5.548, 3.262, 6.273], "r²SCAN bulk modulus, under a uniform stretch with no relaxation, GPa": 263, "supercell": "96 sites, about 12 Å or more from their images", "formation energy, eV per atom": {"r²SCAN": -0.74, "r²SCAN+rVV10": -0.74, "PBEsol": -0.74, "RPBE": -0.68}, "r²SCAN mean Bader charges, e": {"Ir": -1.24, "Si": 1.24}}, "traps": "In r²SCAN, the Ir vacancy binds this guest by 2.16 eV. That vacancy isn't a plain one: with the guest a host atom leaves its site. In r²SCAN, the Si vacancy binds this guest by 3.31 eV. With vacancies in equilibrium, r²SCAN has at most about 10^-2 of the guests as interstitials at 400 °C. So a measured diffusivity would be that much lower, unless the guest moves faster with vacancies, which wasn't calculated. Such traps lower the effective diffusivity, but not the steady permeation by interstitials.", "values": {"migration barrier along [0 1 0], eV": {"static": {"r²SCAN": 2.39, "r²SCAN+rVV10": 2.31, "PBEsol": 1.97, "RPBE": 2.16}, "with zero-point energies": {"r²SCAN": 2.38, "r²SCAN+rVV10": 2.3, "PBEsol": 1.96, "RPBE": 2.15}}, "migration barrier within the (0 0 1) plane, eV": {"static": {"r²SCAN": 3.03, "r²SCAN+rVV10": 3.02, "PBEsol": 2.92, "RPBE": 2.87}, "with zero-point energies": {"r²SCAN": 3.02, "r²SCAN+rVV10": 3.02, "PBEsol": 2.91, "RPBE": 2.87}}, "migration barrier in all three dimensions, eV": {"static": {"r²SCAN": 3.29, "r²SCAN+rVV10": 3.28, "PBEsol": 3.02, "RPBE": 3.01}, "with zero-point energies": {"r²SCAN": 3.28, "r²SCAN+rVV10": 3.27, "PBEsol": 3.01, "RPBE": 3.0}}, "agreement": "r²SCAN, r²SCAN+rVV10, PBEsol and RPBE put the lowest static barrier from 1.97 to 2.39 eV, a spread of 18% of r²SCAN's value.", "diffusivity in the fastest direction": {"direction, in r²SCAN at 400 °C": "along [0 1 0]", "log₁₀ D, with D in m²/s": {"100 °C": {"r²SCAN": -39.5, "r²SCAN+rVV10": -38.4, "PBEsol": -33.8, "RPBE": -36.3}, "400 °C": {"r²SCAN": -25.1, "r²SCAN+rVV10": -24.5, "PBEsol": -22.0, "RPBE": -23.4}, "800 °C": {"r²SCAN": -18.4, "r²SCAN+rVV10": -18.1, "PBEsol": -16.5, "RPBE": -17.4}}, "activation energy at 400 °C, eV": {"r²SCAN": 2.39, "r²SCAN+rVV10": 2.31, "PBEsol": 1.97, "RPBE": 2.16}, "log₁₀ D₀ at 400 °C, with D₀ in m²/s": {"r²SCAN": -7.2, "r²SCAN+rVV10": -7.2, "PBEsol": -7.2, "RPBE": -7.2}}, "diffusivity in the slowest direction": {"direction, in r²SCAN at 400 °C": "along [0 0 1]", "log₁₀ D, with D in m²/s": {"100 °C": {"r²SCAN": -50.5, "r²SCAN+rVV10": -50.3, "PBEsol": -46.8, "RPBE": -46.7}, "400 °C": {"r²SCAN": -30.7, "r²SCAN+rVV10": -30.6, "PBEsol": -28.7, "RPBE": -28.6}, "800 °C": {"r²SCAN": -21.5, "r²SCAN+rVV10": -21.5, "PBEsol": -20.3, "RPBE": -20.2}}, "activation energy at 400 °C, eV": {"r²SCAN": 3.29, "r²SCAN+rVV10": 3.28, "PBEsol": 3.02, "RPBE": 3.01}, "log₁₀ D₀ at 400 °C, with D₀ in m²/s": {"r²SCAN": -6.1, "r²SCAN+rVV10": -6.1, "PBEsol": -6.1, "RPBE": -6.1}}, "log₁₀ of the permeability in the fastest direction, in atoms m⁻¹ s⁻¹": {"under Ar": {"100 °C": {"r²SCAN": -126.7, "r²SCAN+rVV10": -126.0, "PBEsol": -120.7, "RPBE": -123.6}, "400 °C": {"r²SCAN": -63.7, "r²SCAN+rVV10": -63.4, "PBEsol": -60.4, "RPBE": -62.0}, "800 °C": {"r²SCAN": -34.5, "r²SCAN+rVV10": -34.3, "PBEsol": -32.4, "RPBE": -33.4}}}}, "the lowest form, in r²SCAN": {"form": "The guest lies 1.04 Å from the nearest site, which is one of Ir. Sites with no atom of their own within 0.7 Å: Ir (1.0 Å from the guest), Si (1.4 Å from the guest). An atom of Si (2.7 Å from the guest) lies off the sites, or shares one. An atom of Ir (3.1 Å from the guest) lies off the sites, or shares one.", "guest's nearest atoms' distances, Å": {"Ir": [2.48, 2.89, 2.89, 3.07], "Si": [2.73, 3.03, 3.03, 3.07, 3.07]}, "guest's Bader charge, e": -0.07, "guest's Bader volume, Å³": 16.0, "quanta of the guest's vibrations, meV": [23, 25, 35], "relaxation volume, Å³": 30.3, "strain energy of the fixed cell, eV": 0.55, "atoms around the guest (x y z from it, Å)": "Ir 2.15 0.00 -1.24; Si 0.87 0.00 2.59; Ir -0.78 1.84 2.09; Ir -0.78 -1.84 2.09; Si 0.13 -2.08 -2.20; Si 0.13 2.08 -2.20; Ir 0.23 0.00 -3.06; Si -2.57 1.66 0.28; Si -2.57 -1.66 0.28; Si 2.95 1.61 0.29; Si 2.95 -1.61 0.29"}, "the highest saddle for travel along [0 1 0], in r²SCAN": {"on a hop in which": "an atom of Si moves 1.31 Å and the guest moves 1.01 Å", "form": "The guest lies 1.09 Å from the nearest site, which is one of Si. Sites with no atom of their own within 0.7 Å: Si (1.1 Å from the guest), Si (1.6 Å from the guest). An atom of Si (2.5 Å from the guest) lies off the sites, or shares one. An atom of Si (2.6 Å from the guest) lies off the sites, or shares one.", "guest's nearest atoms' distances, Å": {"Ir": [2.38, 2.63, 2.96], "Si": [2.52, 2.6, 2.81, 2.82]}, "guest's Bader charge, e": -0.11, "guest's Bader volume, Å³": 14.6, "quanta of the guest's vibrations across the path, meV": [29, 39], "relaxation volume, Å³": 23.4, "strain energy of the fixed cell, eV": 0.33, "atoms around the guest (x y z from it, Å)": "Ir -0.35 -1.09 -2.09; Si 0.98 -0.67 2.22; Si -1.64 0.94 -1.79; Ir -0.25 1.36 2.24; Si 0.72 2.68 0.44; Si -1.36 -2.45 -0.28; Ir 2.48 -0.86 -1.38; Ir 2.46 1.15 1.52; Si 1.48 0.91 -2.68; Ir -0.35 -2.56 2.00; Ir -0.27 2.80 -1.81; Ir -3.04 -0.88 -1.32; Si -1.99 -0.60 2.76"}, "the highest saddle for travel within the (0 0 1) plane, in r²SCAN": {"on a hop in which": "the guest moves 2.46 Å, an atom of Si moves 1.91 Å and an atom of Si moves 1.6 Å", "form": "The guest lies 1.38 Å from the nearest site, which is one of Si. Sites with no atom of their own within 0.7 Å: Si (1.4 Å from the guest), Ir (1.5 Å from the guest). An atom of Ir (2.3 Å from the guest) lies off the sites, or shares one. An atom of Si (2.4 Å from the guest) lies off the sites, or shares one.", "guest's nearest atoms' distances, Å": {"Ir": [2.33, 2.33, 2.7], "Si": [2.4, 2.89, 2.9]}, "guest's Bader charge, e": -0.14, "guest's Bader volume, Å³": 14.0, "quanta of the guest's vibrations across the path, meV": [24, 44], "relaxation volume, Å³": 29.4, "strain energy of the fixed cell, eV": 0.52, "atoms around the guest (x y z from it, Å)": "Ir 0.51 -0.71 2.16; Ir 0.44 1.49 -1.74; Si -2.32 -0.50 -0.33; Ir 0.52 -2.43 -1.04; Si 2.46 1.22 0.92; Si 1.44 -0.57 -2.45; Si -1.21 2.83 -0.02; Ir -2.34 1.42 -1.57; Ir -2.33 -0.58 2.12; Si 2.25 -2.21 0.74; Si -0.48 1.17 3.11; Ir 0.59 2.87 1.64"}, "the highest saddle for travel in all three dimensions, in r²SCAN": {"on a hop in which": "an atom of Ir moves 2.07 Å and the guest moves 1.36 Å", "form": "The guest lies 1.2 Å from the nearest site, which is one of Si. Sites with no atom of their own within 0.7 Å: Si (1.2 Å from the guest), Ir (1.5 Å from the guest). An atom of Si (2.6 Å from the guest) lies off the sites, or shares one. An atom of Ir (2.6 Å from the guest) lies off the sites, or shares one.", "guest's nearest atoms' distances, Å": {"Ir": [2.39, 2.62, 2.84, 2.99, 3.01], "Si": [2.65, 2.82, 2.89, 2.96]}, "guest's Bader charge, e": -0.1, "guest's Bader volume, Å³": 14.6, "quanta of the guest's vibrations, meV": [23, 26, 40], "relaxation volume, Å³": 29.1, "strain energy of the fixed cell, eV": 0.51, "atoms around the guest (x y z from it, Å)": "Ir 1.78 -1.24 1.00; Ir -1.73 -1.95 -0.25; Si 0.54 2.09 -1.52; Si 0.55 -2.68 -0.69; Ir -1.25 2.55 0.15; Si -2.28 0.83 1.57; Si 0.11 -0.98 2.79; Ir -1.26 0.88 -2.56; Ir 1.61 2.46 0.66; Si 2.65 -0.93 -1.41; Si -0.15 2.39 2.31; Ir 1.62 0.59 -3.00"}, "path": {"about": "These hops can be repeated without end, with any steps between forms that differ by under 0.35 Å, which are taken to have no barrier and aren't listed. Energies here are r²SCAN's with the quicker settings, which can be 0.1 eV or more off, over form A, which is the lowest. A form with no energy wasn't fully relaxed in DFT, and its shape may be a learned potential's.", "forms": {"A": {"energy, eV": 0.0, "form": "The guest lies 1.04 Å from the nearest site, which is one of Ir. Sites with no atom of their own within 0.7 Å: Ir (1.0 Å from the guest), Si (1.4 Å from the guest). An atom of Si (2.7 Å from the guest) lies off the sites, or shares one. An atom of Ir (3.1 Å from the guest) lies off the sites, or shares one.", "guest's nearest atoms' distances, Å": {"Ir": [2.48, 2.89, 2.89, 3.07], "Si": [2.73, 3.03, 3.03, 3.07, 3.07]}}, "B": {"energy, eV": null, "form": "The guest lies 1.1 Å from the nearest site, which is one of Si. Sites with no atom of their own within 0.7 Å: Si (1.1 Å from the guest), Ir (1.3 Å from the guest), Si (3.7 Å from the guest). An atom of Ir (2.4 Å from the guest) lies off the sites, or shares one. An atom of Si (2.6 Å from the guest) lies off the sites, or shares one. An atom of Si (4.6 Å from the guest) lies off the sites, or shares one.", "guest's nearest atoms' distances, Å": {"Ir": [2.44, 2.56, 2.77, 2.77], "Si": [2.56, 3.12, 3.12]}}, "C": {"energy, eV": null, "form": "The guest is on a site of Si, 0.64 Å from its centre. An atom of Si (2.4 Å from the guest) lies off the sites, or shares one.", "guest's nearest atoms' distances, Å": {"Ir": [2.36, 2.4, 2.86, 2.9], "Si": [2.41, 2.83, 2.86]}}, "D": {"energy, eV": null, "form": "The guest is on a site of Si, 0.69 Å from its centre. An atom of Si (2.4 Å from the guest) lies off the sites, or shares one.", "guest's nearest atoms' distances, Å": {"Ir": [2.37, 2.42, 2.85, 2.95], "Si": [2.43, 2.7, 2.86, 2.99, 3.02]}}, "E": {"energy, eV": null, "form": "The guest lies 1.3 Å from the nearest site, which is one of Si. Sites with no atom of their own within 0.7 Å: Si (1.3 Å from the guest), Si (1.4 Å from the guest). An atom of Si (2.6 Å from the guest) lies off the sites, or shares one. An atom of Si (2.6 Å from the guest) lies off the sites, or shares one.", "guest's nearest atoms' distances, Å": {"Ir": [2.44, 2.5], "Si": [2.56, 2.58, 2.8, 2.8]}}}, "hops": [{"from": "A", "to": "B", "in which": "an atom of Ir moves 1.63 Å", "top, eV": 2.0}, {"from": "B", "to": "C", "top, eV": null, "note": "No saddle was shown to join these forms. The path is a learned potential's or a straight one, which DFT checked only by single points."}, {"from": "C", "to": "D", "top, eV": null, "note": "No saddle was shown to join these forms. The path is a learned potential's or a straight one, which DFT checked only by single points."}, {"from": "D", "to": "E", "in which": "an atom of Si moves 1.31 Å and the guest moves 1.01 Å", "top, eV": 2.36}, {"from": "E", "to": "D", "in which": "an atom of Si moves 1.31 Å and the guest moves 1.01 Å", "top, eV": 2.36}, {"from": "D", "to": "C", "top, eV": null, "note": "No saddle was shown to join these forms. The path is a learned potential's or a straight one, which DFT checked only by single points."}, {"from": "C", "to": "B", "top, eV": null, "note": "No saddle was shown to join these forms. The path is a learned potential's or a straight one, which DFT checked only by single points."}, {"from": "B", "to": "A", "in which": "an atom of Ir moves 1.63 Å", "top, eV": 2.0}]}, "notes_on_the_results": {"doubts": ["The fixed cell holds 0.55 eV of strain with the lowest interstitial, and in a larger one its energy would probably be lower by half of that or more.", "The fixed cell holds 0.33 eV of strain with the highest saddle, and in a larger one its energy would probably be lower by half of that or more.", "The fixed cell holds 0.52 eV of strain with the highest saddle of a further direction, and in a larger one its energy would probably be lower by half of that or more.", "The fixed cell holds 0.51 eV of strain with the highest saddle of a further direction, and in a larger one its energy would probably be lower by half of that or more.", "At a limiting saddle it's mostly the host's atoms that move, so its prefactor assumes a quantum of 20 meV for them."]}, "run_times": ["a perfect crystal, relaxed in r²SCAN in VASP, 4 runs (1 to 8 atoms): 74 to 867 s each on 32 vCPUs (AMD EPYC, Intel Xeon).", "a perfect crystal, relaxed in PBEsol in VASP, 3 runs (1 to 8 atoms): 35 to 683 s each on 32 vCPUs (AMD EPYC).", "a perfect crystal, relaxed in RPBE in VASP, 3 runs (1 to 8 atoms): 33 to 605 s each on 32 vCPUs (AMD EPYC, Intel Xeon).", "a perfect crystal, relaxed in r²SCAN+rVV10 in VASP, 3 runs (1 to 8 atoms): 77 to 1,125 s each on 32 vCPUs (AMD EPYC).", "a reference gas, relaxed in r²SCAN in VASP, with its vibrations (1 atoms): 55 s on 16 vCPUs (AMD EPYC).", "a reference gas, relaxed in PBEsol in VASP, with its vibrations (1 atoms): 25 s on 16 vCPUs (Intel Xeon).", "a reference gas, relaxed in RPBE in VASP, with its vibrations (1 atoms): 31 s on 16 vCPUs (AMD EPYC).", "a reference gas, relaxed in r²SCAN+rVV10 in VASP, with its vibrations (1 atoms): 80 s on 16 vCPUs (Intel Xeon).", "single points in r²SCAN and r²SCAN+rVV10 in VASP, with Bader charges by critic2, and r²SCAN's levels on the fine mesh, 5 runs (96 to 97 atoms): 1,524 to 5,911 s each on 32 vCPUs (AMD EPYC, Intel Xeon).", "a PBEsol single point in VASP, on the coarse mesh, 5 runs (96 to 97 atoms): 367 to 537 s each on 16 vCPUs (AMD EPYC, Intel Xeon).", "a RPBE single point in VASP, on the coarse mesh, 5 runs (96 to 97 atoms): 328 to 475 s each on 16 vCPUs (AMD EPYC, Intel Xeon).", "a search for forms and paths with the learned potential PET-OMat-S 1.0, which only proposes structures (97 atoms): 824 s on 8 vCPUs (AMD EPYC).", "a search for forms and paths with the learned potential PET-MAD-S 1.6, which only proposes structures (97 atoms): 1,290 s on 8 vCPUs (AMD EPYC).", "the choice of the next runs, with any further paths from the learned potential PET-OMat-S 1.0, 12 runs: 2 to 163 s each on 4 vCPUs (AMD EPYC, Intel Xeon).", "a r²SCAN single point in VASP, to screen a proposed structure, 95 runs (97 atoms): 351 to 1,690 s each on 16 vCPUs (AMD EPYC, Intel Xeon).", "a r²SCAN relaxation in VASP, with the guest's force constants, 2 runs (97 atoms): 1,271 to 2,164 s each on 32 vCPUs (Intel Xeon).", "a r²SCAN search for a saddle in VASP, with the guest's force constants and a descent to its ends, 5 runs (97 atoms): 3,552 to 8,421 s each on 32 vCPUs (AMD EPYC, Intel Xeon).", "PBEsol single points in VASP, with and without spin, 2 runs (97 atoms): 1,262 to 1,795 s each on 16 vCPUs (AMD EPYC)."]}